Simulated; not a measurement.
{"series": "Paramagnetic pairs with an interstitial C in 4H-SiC, at the charge +1", "what_changes": "its partner (a small v is a vacancy)", "about": "These values are gathered from the members' own records, and the series may have further members that aren't given here. A pair of members is compared in the methods that have both. The methods disagree on it if two put it in opposite orders, each by more than any stated margin, and it's otherwise too close to tell if one is within that margin. Signs are counted likewise. A percentage is null where the mean size is within the margin. Agreement between methods doesn't show that they're right.", "quantities": [{"quantity": "the principal hyperfine coupling of ¹³C, for the shell and along the axis where it's largest in HSE06, in MHz", "methods_and_checks": ["These are calculated by DFT in VASP, in HSE06, a dielectric-dependent PBE0, r²SCAN and PBEsol, all at HSE06's static structure, with no spin–orbit coupling. Even in the hybrids, a small isotropic part can be off by tens of per cent or more for that reason, as each record's tests on radicals show. Each cell has one k-point. For the same spin density a coupling goes as 1/S. Against measured couplings, HSE06's median error in size was 7% for nuclei other than transition-metal guests' own, which passed our check, and 39% for those, which missed it: d³ and d⁵ ions were too small, and the d⁷ and d⁸ ions of Co, Ni and Cu too large."], "members": [{"member": "C_Si, S = 1/2", "note": "on the quasi-cubic site of Si", "HSE06": 238.0, "DD-PBE0": 221.0, "r²SCAN": 298.0, "PBEsol": 180.0}, {"member": "C_i, S = 1/2", "HSE06": 61.9, "DD-PBE0": 56.4, "r²SCAN": 70.6, "PBEsol": 47.2}, {"member": "Mg_Si, S = 1/2", "note": "on the quasi-cubic site of Si", "HSE06": 300.0, "DD-PBE0": 277.0, "r²SCAN": 344.0, "PBEsol": 227.0}, {"member": "O_i, S = 1/2", "HSE06": 161.0, "DD-PBE0": 148.0, "r²SCAN": 208.0, "PBEsol": 119.0}, {"member": "P_Si, S = 1", "note": "on the hexagonal site of Si; another state is close", "HSE06": 75.3, "DD-PBE0": 71.0, "r²SCAN": 106.0, "PBEsol": 61.7}, {"member": "S_C, S = 1/2", "note": "on the quasi-cubic site of C; its own record has a further note", "HSE06": 180.0, "DD-PBE0": 169.0, "r²SCAN": 231.0, "PBEsol": 146.0}, {"member": "Si_C, S = 1/2", "note": "on the quasi-cubic site of C", "HSE06": 180.0, "DD-PBE0": 165.0, "r²SCAN": 231.0, "PBEsol": 132.0}, {"member": "Ti_Si, S = 1/2", "note": "on the quasi-cubic site of Si; the PAW file's error in its metal's a is large; never the lowest charge", "HSE06": 87.6, "DD-PBE0": 81.0, "r²SCAN": 109.0, "PBEsol": 67.2}, {"member": "V_Si, S = 1", "note": "on the quasi-cubic site of Si; another state is close", "HSE06": -15.7, "DD-PBE0": -15.3, "r²SCAN": 3.51}]}, {"quantity": "the principal hyperfine coupling of ²⁹Si, for the shell and along the axis where it's largest in HSE06, in MHz", "methods_and_checks": ["These are calculated by DFT in VASP, in HSE06, a dielectric-dependent PBE0, r²SCAN and PBEsol, all at HSE06's static structure, with no spin–orbit coupling. Even in the hybrids, a small isotropic part can be off by tens of per cent or more for that reason, as each record's tests on radicals show. Each cell has one k-point. For the same spin density a coupling goes as 1/S. Against measured couplings, HSE06's median error in size was 7% for nuclei other than transition-metal guests' own, which passed our check, and 39% for those, which missed it: d³ and d⁵ ions were too small, and the d⁷ and d⁸ ions of Co, Ni and Cu too large."], "members": [{"member": "C_Si, S = 1/2", "note": "on the quasi-cubic site of Si", "HSE06": -68.3, "DD-PBE0": -67.1, "r²SCAN": -71.6, "PBEsol": -63.3}, {"member": "C_i, S = 1/2", "note": "In PBEsol this coupling differs between the one k-point and a mesh by 11% of the larger.", "HSE06": -85.8, "DD-PBE0": -89.9, "r²SCAN": -96.2, "PBEsol": -101.0}, {"member": "Mg_Si, S = 1/2", "note": "on the quasi-cubic site of Si", "HSE06": -67.8, "DD-PBE0": -66.2, "r²SCAN": -68.3, "PBEsol": -62.1}, {"member": "O_i, S = 1/2", "HSE06": -106.0, "DD-PBE0": -106.0, "r²SCAN": -111.0}, {"member": "P_Si, S = 1", "note": "on the hexagonal site of Si; another state is close", "HSE06": -40.2, "DD-PBE0": -40.9, "r²SCAN": -41.1, "PBEsol": -42.4}, {"member": "S_C, S = 1/2", "note": "on the quasi-cubic site of C; its own record has a further note", "HSE06": -119.0, "DD-PBE0": -119.0, "r²SCAN": -122.0, "PBEsol": -120.0}, {"member": "Si_C, S = 1/2", "note": "on the quasi-cubic site of C", "HSE06": -107.0, "DD-PBE0": -105.0, "r²SCAN": -112.0, "PBEsol": -101.0}, {"member": "Ti_Si, S = 1/2", "note": "on the quasi-cubic site of Si; the PAW file's error in its metal's a is large; never the lowest charge", "HSE06": -78.8, "DD-PBE0": -76.9, "r²SCAN": -85.2, "PBEsol": -73.2}, {"member": "V_Si, S = 1", "note": "on the quasi-cubic site of Si; another state is close", "HSE06": -14.7, "DD-PBE0": -15.8, "r²SCAN": -18.4, "PBEsol": -16.4}]}]}